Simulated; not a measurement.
{"material": "Pm-3n V₃Ge(110) on F-43m LiZnN(110)", "family": "metals on semiconductors and insulators", "design": {"substrate": "LiZnN", "film": "V3Ge", "fit": 1}, "method": "One abrupt interface between two stoichiometric slabs in vacuum, at 0 K, with the film strained to the substrate. Indices are on the axes of each space group's standard setting. Each crystal was relaxed beforehand in r²SCAN+rVV10 in VASP. The learned potential PET-MAD ranked its faces and endings, and with D3 chose the arrangement, and but for magnetic metals and some other magnets set the film's thinning and inner displacements and each slab's far face, which DFT holds as they are. r²SCAN+rVV10 in our DFT code (PAW, 480 eV, dipole correction) relaxed up to 6 Å on each side of the interface, and the same atoms of each slab alone, for up to three pairs of endings. The values are those of the pair with the highest work of separation less the cost of its two cuts, which is the potential's less what the bare slabs gain in DFT. Band edges are those of the unstrained bulk crystals in HSE06, plus any spin–orbit shift from r²SCAN in VASP, lined up by the atoms' potentials in each slab's middle, and followed to the interface along any field there.", "check_against_measurements": {"summary": "The barriers were compared with published measurements on 249 pairs, whatever face was measured and with a pair's two barriers related by its measured gap, and were 0.45 eV off for electrons and 0.53 for holes (root mean square), with the largest misses on wide gaps. Their differences between two substrates under one metal beat predicting none, though for electrons only narrowly without the gaps of over 5 eV, but those between two metals on one substrate didn't: they were 0.44 eV off against 0.38, though 70% of those measured at 0.2 eV or more had the right sign. The works were compared with those of 62 pairs, mostly from liquid drops on ceramics or glass and then raised by 28% (the median by which the solid metals' calculated surface energies exceed their liquids' measured surface tensions), and were 0.76 J/m² too high on average, most of all on nitrides, SiC and diamond, and their differences were worse than predicting none (1.04 against 0.54 J/m²). The dipole is unchecked. Where two metals' barriers were calculated to differ by 0.65 eV or more, the measured difference was typically a third of that, so a ranking of metals is the calculation's, and may not hold in real contacts. The 25 electron barriers that were calculated at 0.6 eV or less, with 1.5 eV or more for holes, were 0.5 eV too low on average. About a fifth of the library was added after this comparison: most of its magnets, ordered alloys and semimetals, every crystal of over 24 atoms, and those with Pr, Nd or a noble gas. Eleven electron barriers with those metals, seven of them Cr's, were then 0.77 eV off, or 0.43 without Cr on BN, which was 2.2 eV too low. Three more were stopped unfinished.", "properties": {"electron barrier": {"bar": "missed, with an error in a change of substrate of 0.63 eV, against a bar of 0.40 and 1.31 for predicting no change", "least_change_taken_as_resolved": "0.65 eV"}, "hole barrier": {"bar": "missed, with an error in a change of substrate of 0.80 eV, against a bar of 0.40 and 1.71 for predicting no change", "least_change_taken_as_resolved": "0.8 eV"}}, "failed": {"a barrier's change between two metals on one substrate": "an error of 0.44 eV, against a bar of 0.40 and 0.38 for predicting no change", "work of separation": "an error in a change of 1.04 J/m², against a bar of 0.45 and 0.54 for predicting no change"}}, "known_limit": "Against measurements of liquid metals on crystals with a gap, this method's works of separation did worse than predicting no change. They are those of ideal, clean faces, and can be many times the measured ones, above all on diamond, SiC and nitrides. Our DFT code often warns that a k-mesh, which is shifted off Γ, lacks the crystal's symmetry. For 107 bulk crystals with that warning, the HSE06 gaps were within 0.1 eV of VASP's. Its effect on the slabs is untested.", "warnings": ["V₃Ge is taken to have no magnetic order, and so has no spin here, whether or not r²SCAN would give it a moment.", "Nothing tests how far the two crystals would react in time, or whether this interface could be grown. Other faces, endings or oxygen contents can give very different values."], "caution": "Some of these results are doubtful; see the notes after them.", "substrate": {"formula": "LiZnN", "space_group": "F-43m", "lattice_lengths_A": [4.86, 4.86, 4.86], "face": "(110)", "cells_in_the_ending": 1, "outer_planes_before_relaxing": "LiZnN, LiZnN at 1.7 Å", "on_the_relaxed_bare_face": "each element's outermost atom lies at a depth of 0.0 Å for Li, 0.4 Å for N and 0.6 Å for Zn", "hse06_gap_eV": 1.9, "r2scan_rvv10_gap_without_spin_orbit_coupling_eV": 1.03, "spin_orbit_coupling_included": true, "bare_ionisation_energy_eV": 4.48, "bare_electron_affinity_eV": 2.58}, "film": {"formula": "V3Ge", "space_group": "Pm-3n", "lattice_lengths_A": [4.73, 4.73, 4.73], "face": "(110)", "cells_in_the_ending": 1, "outer_planes_before_relaxing": "V₂, V₂ at 0.8 Å, V₂ at 1.7 Å, Ge₂ at 2.5 Å", "on_the_relaxed_bare_face": "each element's outermost atom lies at a depth of 0.0 Å for V and 2.4 Å for Ge", "note": "The lattice lengths are the unstrained crystal's, and the bare levels the strained film's.", "bare_work_function_eV": 3.78}, "fit": "1 cell of V₃Ge(110) on 2 of LiZnN(110), with [001] along [001], in 33.4 Å² and 110 atoms; the film is strained by +2.8% and +2.8% in the plane and −2.3% along its normal", "values": {"electron_barrier_eV": 0.72, "hole_barrier_eV": 1.17, "work_of_separation_J_per_m2": 3.91, "shortest_distance_across_A": 1.86, "interface_dipole_eV": 0.47}, "standard_errors": {}, "definitions": {"electron_barrier_eV": "The substrate's conduction edge less the Fermi level.", "hole_barrier_eV": "The Fermi level less the substrate's valence edge.", "work_of_separation_J_per_m2": "The energy to part the interface into two relaxed slabs, with the film still strained.", "shortest_distance_across_A": "The shortest distance between an atom of the substrate and one of the film.", "interface_dipole_eV": "How far joining raises the film's levels against the substrate's, from where a common vacuum level puts them."}, "search": ["the learned potential PET-MAD, with D3's dispersion, relaxed 30 placings of 3 pairs of endings, and has a work of separation of 4.19 J/m² for this one", "LiZnN ends, before relaxing and in one cell of its face, in LiZnN, LiZnN at 1.7 Å", "V₃Ge ends, before relaxing and in one cell of its face, in V₂, V₂ at 0.8 Å, V₂ at 1.7 Å, Ge₂ at 2.5 Å"], "other_endings": ["in the same DFT with V₃Ge ending in Ge, V₂ at 0.8 Å, V₂ at 1.7 Å, V₂ at 2.5 Å (the cut goes through a plane of Ge₂, and leaves it partly filled, with Ge), which ranks 0.90 J/m² behind: electron barrier 0.76 eV, hole barrier 1.14 eV, dipole +1.36 eV and work of separation 3.00 J/m², with a bare work function of 4.70 eV for V₃Ge and V–N nearest across (its joined cell's furthest atom, of Ge, moved 1.69 Å; less sure, for a rearranged joined cell and the start of a reaction or of mixing)"], "bonding": "shortest distance across 1.86 Å (V–N, the film's atom first); contacts within 1.17 times their covalent radii and 0.7 Å of both atoms' shortest: V–N 15.0 per nm² at 1.86–1.97 Å, V–Li 6.0 per nm² at 2.45–3.25 Å, V–Zn 6.0 per nm² at 2.47–3.08 Å", "structure": {"cell_A": [[0.0, 4.86, 0.0], [-6.873, 0.0, 0.0], [0.0, 0.0, 48.0]], "symbols": "Li Zn N Li Zn N Li Zn N Li Zn N Li Zn N Li Zn N Li Zn N Li Zn N Li Zn N Li Zn N Li Zn N Li Zn N Li Zn N Li Zn N Li Zn N Li Zn N Li Zn N Li Zn N Li Zn N Li Zn N Li Zn N Li Zn N Li Zn N Li Zn N Li Zn N Li Zn N Ge Ge V V V V V V Ge Ge V V V V V V Ge Ge V V V V V V Ge Ge V V V V V V", "substrate_atoms": 78, "positions_from_the_learned_potential_A": [[-0.0, 0.0, 6.7], [-3.44, 2.65, 7.21], [-1.72, 3.62, 7.06], [-1.72, 2.38, 8.79], [-1.72, 4.84, 8.65], [-3.44, 1.21, 8.68], [-3.44, 0.0, 10.41], [-6.87, 2.45, 10.45], [-1.72, 3.65, 10.44], [-1.72, 2.43, 12.14], [-1.72, 0.0, 12.14], [-0.0, 1.21, 12.14], [-3.44, 0.0, 13.86], [-3.44, 2.43, 13.86], [-1.72, 3.64, 13.86], [-1.72, 2.43, 15.57], [-1.72, 0.0, 15.57], [-3.44, 1.21, 15.57], [-0.0, 0.0, 17.29], [-3.44, 2.43, 17.29], [-1.72, 3.64, 17.29], [-1.72, 2.43, 19.01], [-1.72, 0.0, 19.01], [-3.44, 1.21, 19.01], [-3.44, 0.0, 20.73], [-0.0, 2.43, 20.73], [-1.72, 3.64, 20.73], [-1.72, 2.43, 22.45], [-1.72, 4.86, 22.45], [-0.0, 1.21, 22.45], [-3.53, 0.04, 24.26], [-3.34, 2.47, 24.24], [-1.68, 3.66, 24.18], [-1.43, 2.49, 26.23], [-1.65, 0.1, 25.8], [-3.21, 1.35, 25.97], [-3.69, 4.68, 27.05], [-3.25, 2.21, 27.93], [-1.85, 3.9, 27.85], [-3.44, 0.0, 6.7], [-6.87, 2.65, 7.21], [-5.15, 3.62, 7.06], [-5.15, 2.38, 8.79], [-5.16, 4.84, 8.65], [-6.87, 1.21, 8.68], [-0.0, 0.0, 10.41], [-3.44, 2.45, 10.45], [-5.15, 3.65, 10.44], [-5.15, 2.43, 12.14], [-5.15, 0.0, 12.14], [-3.44, 1.21, 12.14], [0.0, 0.0, 13.86], [0.0, 2.43, 13.86], [-5.15, 3.64, 13.86], [-5.15, 2.43, 15.57], [-5.15, 0.0, 15.57], [0.0, 1.21, 15.57], [-3.44, 0.0, 17.29], [0.0, 2.43, 17.29], [-5.15, 3.64, 17.29], [-5.15, 2.43, 19.01], [-5.15, 0.0, 19.01], [0.0, 1.21, 19.01], [0.0, 0.0, 20.73], [-3.44, 2.43, 20.73], [-5.15, 3.64, 20.73], [-5.15, 2.43, 22.45], [-5.15, 4.86, 22.45], [-3.44, 1.21, 22.45], [-0.03, 4.86, 24.01], [-0.0, 2.38, 24.18], [-5.14, 3.59, 24.08], [-5.06, 1.9, 25.9], [-5.69, 4.3, 25.84], [-6.81, 1.07, 25.79], [-6.83, 0.55, 27.88], [-5.59, 3.15, 27.93], [-4.58, 0.27, 28.78], [-3.51, 2.74, 41.3], [-6.84, 0.31, 41.3], [-4.25, 0.31, 40.66], [-6.1, 2.74, 40.66], [-1.74, 3.95, 39.8], [-1.74, 1.52, 39.8], [-5.94, 0.31, 38.96], [-4.42, 2.74, 38.95], [-0.03, 2.74, 38.17], [-3.45, 0.31, 38.18], [-0.9, 0.31, 37.42], [-2.57, 2.74, 37.43], [-5.18, 3.95, 36.55], [-5.18, 1.52, 36.55], [-2.59, 0.31, 35.72], [-0.89, 2.74, 35.72], [-3.46, 2.74, 34.93], [-0.02, 0.31, 34.93], [-4.33, 0.31, 34.19], [-6.03, 2.74, 34.15], [-1.73, 3.95, 33.32], [-1.74, 1.53, 33.32], [-6.05, 0.31, 32.45], [-4.33, 2.74, 32.48], [-0.06, 2.72, 31.69], [-3.44, 0.31, 31.76], [-0.92, 0.28, 30.87], [-2.59, 2.74, 30.81], [-5.19, 3.98, 30.23], [-5.16, 1.55, 30.08], [-2.73, 0.01, 29.25], [-0.92, 2.94, 29.2]], "relaxed_positions_A": [[-0.0, 0.0, 6.7], [-3.44, 2.65, 7.21], [-1.72, 3.62, 7.06], [-1.72, 2.38, 8.79], [-1.72, 4.84, 8.65], [-3.44, 1.21, 8.68], [-3.44, 0.0, 10.41], [-6.87, 2.45, 10.45], [-1.72, 3.65, 10.44], [-1.72, 2.43, 12.14], [-1.72, 0.0, 12.14], [0.0, 1.21, 12.14], [-3.44, 0.0, 13.86], [-3.44, 2.43, 13.86], [-1.72, 3.64, 13.86], [-1.72, 2.43, 15.57], [-1.72, 0.0, 15.57], [-3.44, 1.21, 15.57], [0.0, 0.0, 17.29], [-3.44, 2.43, 17.29], [-1.72, 3.64, 17.29], [-1.72, 2.43, 19.01], [-1.72, 0.0, 19.01], [-3.44, 1.21, 19.01], [-3.44, 0.0, 20.73], [0.0, 2.43, 20.73], [-1.72, 3.64, 20.73], [-1.72, 2.43, 22.45], [-1.72, 4.86, 22.45], [0.0, 1.21, 22.45], [-3.6, 0.08, 24.26], [-3.36, 2.5, 24.27], [-1.68, 3.66, 24.18], [-1.39, 2.56, 26.25], [-1.67, 0.2, 25.66], [-3.25, 1.34, 25.98], [-3.64, 4.65, 27.08], [-3.28, 2.2, 27.94], [-1.88, 3.88, 27.98], [-3.44, 0.0, 6.7], [-6.87, 2.65, 7.21], [-5.15, 3.62, 7.06], [-5.15, 2.38, 8.79], [-5.16, 4.84, 8.65], [-6.87, 1.21, 8.68], [-0.0, 0.0, 10.41], [-3.44, 2.45, 10.45], [-5.15, 3.65, 10.44], [-5.15, 2.43, 12.14], [-5.15, 0.0, 12.14], [-3.44, 1.21, 12.14], [0.0, 0.0, 13.86], [0.0, 2.43, 13.86], [-5.15, 3.64, 13.86], [-5.15, 2.43, 15.57], [-5.15, 0.0, 15.57], [0.0, 1.21, 15.57], [-3.44, 0.0, 17.29], [0.0, 2.43, 17.29], [-5.15, 3.64, 17.29], [-5.15, 2.43, 19.01], [-5.15, 0.0, 19.01], [0.0, 1.21, 19.01], [0.0, 0.0, 20.73], [-3.44, 2.43, 20.73], [-5.15, 3.64, 20.73], [-5.15, 2.43, 22.45], [-5.15, 4.86, 22.45], [-3.44, 1.21, 22.45], [0.01, 4.84, 24.0], [0.01, 2.38, 24.18], [-5.15, 3.6, 24.1], [-5.09, 1.95, 25.95], [-5.67, 4.35, 25.88], [-6.83, 1.1, 25.8], [-6.92, 0.57, 27.84], [-5.56, 3.23, 28.02], [-4.52, 0.15, 28.87], [-3.47, 2.67, 41.37], [-6.8, 0.24, 41.38], [-4.21, 0.24, 40.74], [-6.06, 2.67, 40.74], [-1.7, 3.88, 39.87], [-1.7, 1.45, 39.87], [-5.89, 0.24, 39.03], [-4.38, 2.67, 39.03], [0.01, 2.67, 38.25], [-3.41, 0.24, 38.25], [-0.86, 0.24, 37.5], [-2.53, 2.66, 37.5], [-5.13, 3.88, 36.62], [-5.13, 1.45, 36.62], [-2.54, 0.24, 35.79], [-0.85, 2.66, 35.79], [-3.41, 2.67, 35.01], [0.02, 0.23, 35.01], [-4.27, 0.23, 34.26], [-5.99, 2.68, 34.23], [-1.7, 3.88, 33.41], [-1.7, 1.45, 33.4], [-6.02, 0.23, 32.5], [-4.27, 2.66, 32.53], [-0.05, 2.63, 31.76], [-3.38, 0.24, 31.84], [-0.87, 0.19, 30.96], [-2.58, 2.66, 30.91], [-5.14, 3.87, 30.36], [-5.15, 1.47, 30.15], [-2.7, 0.09, 29.32], [-0.93, 2.91, 29.26]], "largest_force_eV_per_A": 0.059}, "notes_on_the_results": {"warnings": ["The joined cell has rearranged, moving an atom of N in LiZnN by 2.0 Å, and another search could end elsewhere.", "The crystals have begun to react or mix, and the values include that. These atoms have lost at least half of their shortest bonds to their own crystal, and are bonded to the other: 1 Zn of LiZnN (from N to V)."]}, "run_times": ["structure search with the learned potential PET-MAD and D3 (110 atoms): 297 s on 16 vCPUs (Intel Xeon).", "r²SCAN+rVV10 potentials and edges of a bulk crystal in our DFT code (3 atoms): 3 s on 16 vCPUs (AMD EPYC).", "HSE06 band edges of a bulk crystal in our DFT code (3 atoms): 5 s on 16 vCPUs (AMD EPYC).", "r²SCAN+rVV10 relaxation of a slab in our DFT code, 5 runs (32 to 110 atoms): 49 to 302 s each on 16 vCPUs (AMD EPYC, Intel Xeon).", "r²SCAN+rVV10 single point of a slab in our DFT code, 5 runs (32 to 110 atoms): 68 to 368 s each on 16 vCPUs (Intel Xeon)."]}